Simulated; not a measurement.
{"formula": "Th6OsCl15", "space_group": "Im-3m", "property": "band gap", "method": {"name": "HSE06, without phonons or spin–orbit coupling", "program": "dft", "known_error": "In our tests HSE06 and r²SCAN disagreed on which magnets are half-metals, as on Co₂MnSi and Co₂FeSi, and we have no test of one spin's gap against measurement."}, "notes": ["HSE06 exaggerates a metal's splitting of the spins, and can make a half-metal of one that really has no such gap, or no moments.", "The calculation keeps the crystal's symmetry, so it could miss a gap that needs orbitals or charges to order, or atoms to pair.", "The remaining notes are on the crystal's structure and ground state.", "Without a U, r²SCAN+rVV10 can turn an insulating oxide or halide with moments into a metal.", "r²SCAN+rVV10 can give a metal moments that are too large, or that the real one lacks, and can choose the wrong order."], "caution": "The crystal's structure or ground state is in some doubt; see the notes after the results.", "structure": {"cell": {"a": 11.201}, "sites": [["Th", "12e", 0.2493, 0, 0], ["Os", "2a", 0, 0, 0], ["Cl", "6b", 0, 0.5, 0.5], ["Cl", "24h", 0, 0.2502, 0.2502]], "relaxed_in": "r²SCAN+rVV10", "starting_structure": "a guess, made by putting other elements into another crystal's structure, and relaxing or resizing it with learned potentials"}, "values": {"band_gap_eV": 0.0, "gap_of_one_spin_eV": 1.73}, "ground_state": {"method": "r²SCAN+rVV10", "program": "dft", "energy_above_hull_meV_per_atom": 1, "band_gap_eV": 0.0, "band_gap_with_spin_orbit_eV": 0.0, "magnetic_order": "ferromagnetic", "kind_of_order_is_decided_in_this_method": false}, "notes_on_the_results": {"notes": ["It is a half-metal in HSE06: the majority spin has a gap of 1.73 eV, with the Fermi level about 0.2 eV above the gap's lower edge.", "In r²SCAN+rVV10 it is a half-metal too.", "The remaining notes are on the crystal's structure and ground state.", "The magnetic order is undecided, since a rougher run with opposed spins, which are slight within the atomic spheres, ended near or below parallel spins and wasn't followed up.", "The ground state's Fermi level lies about 0.1 eV below a gap of about 0.7 eV, with 1 hole between them for every 22 atoms."]}, "run_times": {"this_property": ["HSE06 single point with band energies (22 atoms, 3×3×3 k-mesh, bands at 5 k-points, spin-polarised): 95 s on 32 vCPUs (Intel Xeon).", "PBEsol+U single point (22 atoms, 2×2×2 k-mesh, spin-polarised): 9 s on 4 vCPUs (Intel Xeon).", "HSE06 single point (22 atoms, 3×3×3 k-mesh, spin-polarised): 79 s on 16 vCPUs (Intel Xeon).", "Together these used 72 vCPU-minutes."]}}